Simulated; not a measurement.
{"property": "energy of slip along a plane", "host": "ZrN", "host_structure": "rock-salt", "slip": "slip by 1/2[1 -1 0] on (1 1 0)", "condition": "+3% of normal strain", "series": ["The slip by 1/2[1 -1 0] on (1 1 0) in rock-salt ZrN, by normal strain"], "definition": "It's the generalised stacking-fault energy: the excess over the perfect crystal, for each unit of area, as the crystal above a plane slips on that below. Its highest value is the unstable fault energy, and isn't a dislocation's Peierls barrier. On the straight path the atoms and the cell relax only along the normal. Its second half mirrors its first. No atom relaxes along the vector, and the plane keeps its smallest cell, so a lower route may exist. The strain lies along the normal, with the plane's lattice held. Every functional's energy is at r²SCAN's constant normal stress, and counts the work done against that, which is most of the strain's effect, so their agreement on it says little.", "method": "r²SCAN, with plane waves and PAW, in a leaning periodic cell of 26 atoms with no vacuum, and one slip plane in its 22 Å. The learned potential PET-MAD mapped 121 shifts, up to 1.1 Å to either side of the straight path, in the unstrained neutral crystal. It found no route over 4% lower, and r²SCAN's top fell by under 2% when it was shaken and freed sideways. The plane waves faded out smoothly about a cutoff of 510 eV, with Gaussian smearing of 0.2 eV, and energies are taken to zero width. It was relaxed on 10×7×2 (generalised) k-points, and its energy is on 17×12×2 (generalised). The DFT code's search for lower electronic states ran on each final structure, and included magnetic ones. PBEsol, RPBE and LDA repeated the highest points as single points on r²SCAN's structures, at 480, 480 and 480 eV. The structures were scaled by 0.993 for PBEsol, 1.007 for RPBE and 0.987 for LDA, which brings the pure host to that functional's own volume. There is no spin–orbit coupling, and no vibration or temperature. Neighbours are listed out to 2.80 Å, or to 1.22 times the nearest one's distance if that is more.", "known_errors": "The energy of slip hasn't been checked against measurements. Cells half as long again moved six curves' tops by 0.3% on average. A search on a wider grid, with about four times the points, found no lower unbroken path for any of 20 curves drawn at random. The effect of strain or of carriers hasn't been checked against measurements.", "geometry_r2SCAN": {"vector_in_the_printed_cells_ang": [3.243, 0.0, 0.0], "its_length_ang": 3.243, "gap_between_the_atomic_planes_ang": 1.67}, "straight_path": {"highest_energy_mJ_per_m2": {"r2SCAN": 952, "PBEsol": 1044, "RPBE": 764, "LDA": 1133}, "agreement": "The methods agree on the sign. They span 369, or 38% of their mean size.", "its_share_of_the_vector": 0.31, "steepest_slope_r2SCAN_GPa": 16.95, "curve_r2SCAN": {"share_of_the_vector": [0.083, 0.167, 0.25, 0.31, 0.333, 0.417, 0.5], "energy_mJ_per_m2": [275, 702, 921, 952, 947, 904, 880], "restoring_stress_GPa": [16.57, 12.56, 3.78, -0.17, -1.02, -1.6, 0.0], "expansion_along_the_normal_ang": [0.06, 0.19, 0.3, 0.36, 0.38, 0.41, 0.42], "shortest_distance_across_the_plane_ang": ["Zr–N 2.22", "Zr–N 2.21", "Zr–N 2.22", "Zr–N 2.22", "Zr–N 2.22", "N–Zr 2.21", "Zr–N 2.20"]}, "at_the_highest_point_r2SCAN": {"on_the_coarser_mesh_mJ_per_m2": 944, "nearest_inequivalent_atoms": [{"element": "N", "height_ang": -4.34, "neighbours_ang": "2 Zr at 2.293, 2 Zr at 2.331, 2 Zr at 2.340", "bader_charge_e": -1.98}, {"element": "Zr", "height_ang": -4.33, "neighbours_ang": "2 N at 2.293, 2 N at 2.312, 2 N at 2.344", "bader_charge_e": 1.98}, {"element": "N", "height_ang": -2.68, "neighbours_ang": "4 Zr at 2.292, 2 Zr at 2.312", "bader_charge_e": -1.99}, {"element": "Zr", "height_ang": -2.67, "neighbours_ang": "2 N at 2.277, 2 N at 2.293, 2 N at 2.331", "bader_charge_e": 2.03}, {"element": "N", "height_ang": -1.07, "neighbours_ang": "1 Zr at 2.220, 2 Zr at 2.277, 2 Zr at 2.293", "bader_charge_e": -1.91}, {"element": "Zr", "height_ang": -1.06, "neighbours_ang": "1 N at 2.220, 4 N at 2.292", "bader_charge_e": 1.87}], "cell_ang": [[3.243, 0.0, 0.0], [0.0, 4.586, 0.0], [-0.616, -2.293, 22.069]], "atoms_ang": ["Zr 1.621 2.293 0.839", "N 1.621 0.000 0.835", "Zr 0.000 0.000 2.489", "N 0.000 2.293 2.498", "Zr 1.621 2.293 4.163", "N 1.621 0.000 4.172", "Zr 0.000 0.000 5.864", "N 0.000 2.293 5.850", "Zr 1.621 2.293 7.525", "N 1.621 0.000 7.513", "Zr 0.000 0.000 9.133", "N 0.000 2.293 9.124", "Zr 2.627 2.293 11.258", "N 2.627 0.000 11.267", "Zr 1.005 0.000 12.866", "N 1.005 2.293 12.878", "Zr 2.627 2.293 14.527", "N 2.627 0.000 14.541", "Zr 1.005 0.000 16.228", "N 1.005 2.293 16.219", "Zr 2.627 2.293 17.902", "N 2.627 0.000 17.893", "Zr 1.005 0.000 19.552", "N 1.005 2.293 19.556", "Zr 2.627 2.293 21.230", "N 2.627 0.000 21.230"]}}, "perfect_crystal_r2SCAN": {"space_group": "Fm-3m (225)", "unstrained_cell_to_which_the_indices_refer": {"a_ang": 4.586, "b_ang": 4.586, "c_ang": 4.586, "alpha": 90.0, "beta": 90.0, "gamma": 90.0}, "bulk_modulus_at_fixed_shape_and_sites_GPa": 262, "stress_xx_yy_zz_GPa_tension_positive": [5.5, 3.5, 12.5], "atoms": [{"element": "Zr", "neighbours_ang": "2 N at 2.293, 4 N at 2.328", "bader_charge_e": 1.98}, {"element": "N", "neighbours_ang": "2 Zr at 2.293, 4 Zr at 2.328", "bader_charge_e": -1.98}]}, "run_times": ["r²SCAN relaxation of the perfect crystal, in the DFT code (2 atoms): 22 s on 8 vCPUs (AMD EPYC).", "a search of paths of slip on the learned potential PET-MAD (16 atoms): 37 s on 16 vCPUs (AMD EPYC).", "r²SCAN single points of the perfect crystal, in the DFT code (26 atoms): 428 s on 8 vCPUs (Intel Xeon).", "r²SCAN relaxations and single points along a slip, in the DFT code, 8 runs (26 atoms): 148 to 396 s each on 16 vCPUs (AMD EPYC, Intel Xeon).", "PBEsol search for the perfect crystal's volume, in the DFT code (2 atoms): 23 s on 8 vCPUs (Intel Xeon).", "PBEsol single points on r²SCAN's structures, in the DFT code (26 atoms): 301 s on 16 vCPUs (AMD EPYC 9755).", "RPBE search for the perfect crystal's volume, in the DFT code (2 atoms): 23 s on 8 vCPUs (Intel Xeon).", "RPBE single points on r²SCAN's structures, in the DFT code (26 atoms): 190 s on 16 vCPUs (Intel Xeon).", "LDA search for the perfect crystal's volume, in the DFT code (2 atoms): 22 s on 8 vCPUs (Intel Xeon).", "LDA single points on r²SCAN's structures, in the DFT code (26 atoms): 201 s on 16 vCPUs (AMD EPYC 9755)."]}